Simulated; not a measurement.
{"formula": "Fr2KScI6", "space_group": "Fm-3m", "property": "orbital make-up of the electronic states", "method": {"name": "r²SCAN+rVV10, with Löwdin's projections of the states", "program": "our DFT code", "known_error": "In our tests on 61 crystals, our DFT code and VASP agreed within 0.05 eV on a centre and 1 point on a share nine times in ten, but another choice of orbitals often changes a share by 10 to 60% of itself, and typically moves a centre by 0.1 eV, or by 0.3 for an early metal's d and 0.7 for a metal's p."}, "notes": ["Our DFT code projects the states on free atoms' orbitals, made orthogonal by Löwdin's method, and our own script averages over energy, so counts and shares are approximate.", "A shell's centre is the mean energy of the middle 80% of its filled states, over all its element's atoms, and its marks are the means around their 10% and 90% points. Its count includes its share of the bonds, so a formally empty shell has one too.", "Energies are from the valence-band top, and states are counted down to −17 eV. A shell may have gaps between its marks, so its centre is a mean and needn't be a level. Weight in a distant band can pull a mark far out, and the centre too.", "The shares of the highest filled and the lowest empty state are means over any states that are degenerate with them. Those within 0.3 eV can differ, since a flatter band nearby can outweigh that state.", "The rest of the states lies in shells that aren't named, such as most elements' outer s, or in no orbital, as between the atoms. Most metals' empty p shells aren't projected on, so their neighbours' counts and shares take in part of that weight.", "The d shell of Sc is wide enough to take in part of the neighbours' states, so its weight in the filled states can be too high.", "These states are calculated without spin–orbit coupling, which would split I 5p.", "The remaining notes are on the crystal's structure and ground state.", "Nearly all the compounds of Fr from which the hull is built are copies of like elements' compounds, so a missing competing phase is likelier than usual.", "The gap of a halide in r²SCAN+rVV10 is typically 25 to 35% too narrow, by our tests.", "With spin–orbit coupling a gap in r²SCAN+rVV10 is usually too narrow, so it needn't be nearer the real one than the gap without."], "values": {"filled_shells": {"K 3p": {"electrons_per_atom": 6.0, "centre_eV": -12.84, "lower_mark_eV": -12.9, "upper_mark_eV": -12.4}, "Sc 3d": {"electrons_per_atom": 1.6, "centre_eV": null, "lower_mark_eV": null, "upper_mark_eV": -1.5}, "I 5p": {"electrons_per_atom": 5.6, "centre_eV": -1.22, "lower_mark_eV": -2.3, "upper_mark_eV": -0.3}}, "shares_within_0.3_eV_of_the_valence_band_top_percent": {"I 5p": 99, "the rest": 1}, "shares_within_0.3_eV_of_the_conduction_band_bottom_percent": {"Sc 3d": 87, "I 5p": 9, "the rest": 5}, "shares_of_the_highest_filled_state_percent": {"I 5p": 100}, "shares_of_the_lowest_empty_state_percent": {"Sc 3d": 88, "I 5p": 4, "the rest": 8}}, "structure": {"cell": {"a": 12.28}, "sites": [["Fr", "8c", 0.25, 0.25, 0.25], ["K", "4a", 0, 0, 0], ["Sc", "4b", 0.5, 0.5, 0.5], ["I", "24e", 0.2665, 0, 0]], "relaxed_in": "r²SCAN+rVV10", "starting_structure": "a guess, made by putting other elements into another crystal's structure, with its cell estimated from like compounds, by learned potentials and a fit to DFT's volumes"}, "ground_state": {"method": "r²SCAN+rVV10", "program": "our DFT code", "energy_above_hull_meV_per_atom": 32, "magnetic_order": "none"}, "notes_on_the_results": {"notes": ["Part of Sc 3d lies far down, among the s bands, which pull its lower mark down to −6.6 eV, and can pull its centre too, which comes out at −1.77 eV, so neither is given as a value.", "The highest energy at which K 3p holds most of the states is −12.82 eV, and the next band begins 1.00 eV above that."]}, "run_times": {"this_property": ["Our DFT code, r²SCAN+rVV10 single point with density of states (10 atoms, 4×4×4 k-mesh, 8×8×8 k-mesh for the density of states): 49 s on 16 vCPUs (Intel Xeon)."]}}